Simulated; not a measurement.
{"material": "amorphous Ge₃₉Te₆₁", "family": "chalcogenide glasses", "design": {"Ge": 39, "As": 0, "Sb": 0, "Si": 0, "Ga": 0, "chalcogens": {"Te": 100}}, "nominal_atomic_percent": {"Ge": 39, "Te": 61.0}, "method": "One small cell of this glass, which a learned potential quenched from the melt. r²SCAN-D3 in the DFT code relaxed the atoms without spin, in a cell whose volume the potential had set, and HSE06 was run on the result. A gap lies between a cell's highest filled and lowest empty levels at Γ. The gap without tail states leaves about four orbitals per hundred atoms out of each band. The formation energy is from the elements' crystals, with no correction. The quench is many orders of magnitude faster than any real melt's, and the glass has no hydrogen or pores, so a deposited film may be denser or lighter. This composition may crystallise or unmix when it is really melted. In tests r²SCAN-D3 lowered the potential's resting cells by 20 to 75 meV/atom, so the potential's structures are approximate.", "check_against_measurements": "None of these values has been checked against measurements.", "atoms_in_the_cell": {"Ge": 31, "Te": 48}, "shows_crystalline_order": false, "formation_energy_ev_per_atom": 0.045, "r2scan_gap_ev": 0.458, "r2scan_gap_without_tail_states_ev": 0.857, "hse06_gap_ev": 0.647, "hse06_gap_without_tail_states_ev": 1.119, "relaxation": {"converged": true, "steps": 22, "energy_change_ev": -2.643, "largest_force_left_ev_per_angstrom": 0.058}, "structure_from_the_learned_potential": {"cubic_cell_side_angstrom": 13.692, "positions_angstrom": {"Ge": [[1.49, 3.469, 13.068], [2.324, 8.053, 8.514], [8.455, 7.523, 9.025], [5.456, 11.341, 1.746], [7.615, 2.639, 5.808], [6.299, 8.931, 8.314], [1.574, 7.145, 0.429], [5.692, 3.383, 10.851], [4.242, 1.042, 8.169], [2.101, 10.383, 2.801], [8.985, 5.738, 12.106], [0.166, 1.753, 7.261], [7.004, 9.375, 11.985], [2.429, 3.983, 9.256], [9.84, 12.766, 11.81], [12.801, 4.53, 1.816], [8.101, 0.426, 2.651], [1.779, 0.964, 2.432], [9.222, 10.497, 1.032], [1.146, 5.019, 5.72], [7.093, 4.822, 3.006], [4.262, 10.707, 5.103], [12.602, 1.236, 13.494], [8.051, 9.963, 4.269], [8.975, 3.398, 13.311], [2.548, 8.668, 11.012], [10.661, 1.452, 8.927], [11.114, 8.668, 11.781], [7.549, 0.097, 10.011], [1.068, 9.863, 7.362], [0.09, 7.654, 4.036]], "Te": [[7.235, 6.562, 5.117], [9.666, 7.989, 4.704], [6.318, 2.972, 0.015], [2.575, 6.86, 4.435], [9.807, 0.858, 0.325], [5.003, 0.669, 10.81], [6.754, 6.477, 10.893], [13.63, 8.823, 1.669], [1.935, 0.89, 13.325], [12.818, 13.172, 6.472], [11.917, 3.415, 7.783], [6.189, 8.988, 2.653], [10.711, 6.207, 10.183], [3.194, 11.18, 0.366], [12.452, 5.407, 4.561], [10.105, 13.33, 7.099], [12.847, 9.465, 5.631], [12.108, 0.127, 10.676], [13.048, 10.284, 9.343], [0.42, 12.408, 2.972], [6.832, 10.788, 6.492], [12.561, 3.79, 12.571], [5.14, 10.32, 10.222], [12.875, 1.929, 2.554], [9.638, 11.919, 3.385], [1.437, 1.53, 9.576], [9.608, 7.623, 0.136], [3.902, 8.314, 13.557], [1.948, 4.763, 1.678], [5.821, 5.592, 0.874], [4.922, 12.959, 3.716], [3.277, 4.82, 11.596], [2.619, 11.901, 6.922], [8.625, 2.591, 10.21], [9.577, 4.341, 2.193], [1.224, 10.975, 11.206], [5.665, 2.94, 4.104], [8.326, 4.817, 7.102], [4.748, 3.748, 8.04], [7.182, 11.929, 13.504], [1.946, 2.518, 5.49], [0.738, 5.907, 8.266], [9.684, 1.979, 4.306], [11.425, 11.195, 13.379], [4.467, 7.426, 7.236], [9.127, 9.955, 10.286], [6.886, 0.555, 7.29], [0.428, 7.007, 11.799]]}}, "structure_relaxed_by_dft": {"cubic_cell_side_angstrom": 13.692, "positions_angstrom": {"Ge": [[1.691, 3.477, 13.155], [2.411, 7.922, 8.58], [8.379, 7.51, 9.066], [5.321, 11.427, 1.683], [7.594, 2.788, 5.866], [6.211, 8.921, 8.394], [1.647, 7.198, 0.375], [5.776, 3.278, 10.933], [4.061, 0.846, 8.232], [1.865, 10.624, 2.778], [8.709, 5.676, 12.061], [0.359, 1.506, 7.227], [6.553, 9.522, 11.841], [2.437, 3.846, 9.239], [9.628, 13.051, 11.973], [12.961, 4.817, 1.769], [8.251, 0.466, 2.624], [1.882, 1.096, 2.776], [8.809, 10.395, 0.972], [1.747, 5.127, 5.628], [7.119, 5.206, 3.059], [3.978, 10.726, 4.971], [13.132, 1.018, 0.089], [7.794, 10.144, 4.361], [9.167, 3.301, 13.57], [2.61, 8.707, 10.992], [10.814, 1.367, 8.799], [10.917, 8.745, 11.724], [7.588, 0.088, 9.487], [1.068, 9.544, 7.235], [0.14, 7.835, 4.083]], "Te": [[7.374, 6.598, 5.349], [9.537, 8.248, 4.906], [6.423, 2.753, 0.127], [2.626, 7.643, 4.732], [10.119, 0.868, 0.65], [5.227, 0.592, 10.781], [6.441, 6.743, 10.801], [13.683, 8.887, 1.608], [2.393, 1.029, 13.431], [12.936, 12.913, 6.657], [12.151, 3.25, 7.604], [6.08, 9.054, 2.644], [10.507, 6.1, 10.121], [3.055, 11.001, 0.337], [12.856, 5.481, 4.606], [10.16, 13.485, 6.758], [12.648, 9.558, 5.593], [11.908, 13.65, 10.658], [12.965, 9.837, 9.188], [0.198, 12.639, 2.613], [6.424, 10.865, 6.509], [12.879, 3.569, 12.531], [4.828, 10.568, 10.041], [13.061, 2.247, 2.597], [9.565, 11.864, 3.35], [1.509, 1.39, 9.689], [9.676, 7.496, 0.103], [4.063, 8.227, 0.073], [2.067, 4.926, 1.724], [6.005, 5.543, 0.664], [4.736, 13.054, 3.594], [3.38, 4.718, 11.541], [2.416, 11.801, 6.94], [8.713, 2.573, 9.83], [9.565, 4.299, 2.468], [0.984, 10.876, 11.05], [5.76, 3.241, 4.071], [8.414, 4.626, 7.606], [4.727, 3.498, 8.057], [6.957, 12.191, 13.495], [2.225, 1.831, 5.481], [0.807, 5.802, 8.261], [9.777, 2.047, 4.457], [11.024, 11.15, 13.3], [4.539, 7.119, 7.386], [8.828, 9.938, 10.314], [6.768, 0.5, 6.79], [0.483, 6.931, 11.812]]}}, "run_times": ["a learned potential's quench at 0.5 K/ps in LAMMPS, 4 melts to a run, 4 runs (400 atoms): 4,100 to 7,292 s each on 4 vCPUs (AMD EPYC, Intel Xeon).", "a learned potential's quench of 6 small cells in LAMMPS (80 atoms): 194 s on 4 vCPUs (AMD EPYC).", "r²SCAN-D3 relaxation, 6 runs (79 to 80 atoms): 192 to 386 s each on 16 vCPUs (AMD EPYC).", "r²SCAN-D3 single point, 6 runs (79 to 80 atoms): 9 to 18 s each on 16 vCPUs (AMD EPYC, Intel Xeon).", "HSE06 single point, 6 runs (79 to 80 atoms): 26 to 116 s each on 16 vCPUs (AMD EPYC)."]}